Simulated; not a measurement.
{"series": "added Cl, on bare CoSi₂(111), ending in a Si–Co–Si trilayer", "what_changes": "the coverage", "about": "These values are gathered from the members' own records, and the series may have further members that aren't given here. A pair of members is compared in the methods that have both. The methods disagree on it if two put it in opposite orders, each by more than any stated margin, and it's otherwise too close to tell if one is within that margin. Signs are counted likewise. A percentage is null where the mean size is within the margin. Agreement between methods doesn't show that they're right.", "quantities": [{"quantity": "the mean energy of 1/2 Cl₂(g) → Cl(surface), in eV", "methods_and_checks": ["r²SCAN+rVV10, on the lowest structures that a search on learned potentials and DFT's relaxations found. A mean or a change counts from the starting surface. RPBE and rev-vdW-DF2 are single points on the r²SCAN+rVV10 structures and lattice, and of those only rev-vdW-DF2 has dispersion. The cell keeps the untreated lattice, so a modified layer can be strained. Energies have no zero-point, thermal or spin–orbit terms, and none is a barrier. These values haven't been checked against measurements."], "members": [{"member": "0.9 per nm², or 1/9 for each (1×1) cell of the unreconstructed face", "note": "The added atoms lie on the surface, and break none of its back bonds.", "r²SCAN+rVV10": -2.14, "RPBE": -1.48, "rev-vdW-DF2": -1.85}, {"member": "3.6 per nm², or 4/9 for each (1×1) cell of the unreconstructed face", "note": "The added atoms lie on the surface, and break none of its back bonds.", "r²SCAN+rVV10": -2.24, "RPBE": -1.55, "rev-vdW-DF2": -1.92}, {"member": "8.2 per nm², or 1 for each (1×1) cell of the unreconstructed face", "note": "The added atoms lie on the surface, and break none of its back bonds.", "r²SCAN+rVV10": -2.37, "RPBE": -1.7, "rev-vdW-DF2": -2.09}, {"member": "12.8 per nm², or 14/9 for each (1×1) cell of the unreconstructed face", "note": "Back bonds broken in the cell: 9. Added atoms that lie beneath a neighbour: 0. Atoms other than H, N, O, S and halogens that lie over 1.2 Å from the starting places that they best match: 3 Si (up to 4.9 Å; 3 lifted by over 1.5 Å, and at most 4.1). New bonds among the surface's own atoms: 3 Si–Si.", "r²SCAN+rVV10": -1.89, "RPBE": -1.38, "rev-vdW-DF2": -1.7}, {"member": "16.4 per nm², or 2 for each (1×1) cell of the unreconstructed face", "note": "Back bonds broken in the cell: 13. Added atoms that lie beneath a neighbour: 0. Atoms other than H, N, O, S and halogens that lie over 1.2 Å from the starting places that they best match: 5 Si (up to 4.7 Å; 3 lifted by over 1.5 Å, and at most 4.2). New bonds among the surface's own atoms: 3 Si–Si. DFT also reached a lower structure, which doesn't count, as Si₂Cl₆ had come off it. The lowest that doesn't count lies 1.28 eV a cell below this one (4% of the first reaction's size). Its own record lists a doubt.", "r²SCAN+rVV10": -1.67, "RPBE": -1.15, "rev-vdW-DF2": -1.53}], "agreement": {"margin": 0.03, "all methods": {"on_each_member's_sign": {"agree": 5, "disagree": 0}, "on_each_pair's_order": {"agree": 10, "disagree": 0}}, "RPBE against r²SCAN+rVV10": {"on_each_member's_sign": {"agree": 5, "disagree": 0}, "on_each_pair's_order": {"agree": 10, "disagree": 0}, "mean_difference": 0.61, "mean_absolute_difference_as_percent_of_the_mean_size": 29.6, "mean_absolute_difference_in_changes_between_members_as_percent_of_their_mean_size": 29.1}, "rev-vdW-DF2 against r²SCAN+rVV10": {"on_each_member's_sign": {"agree": 5, "disagree": 0}, "on_each_pair's_order": {"agree": 10, "disagree": 0}, "mean_difference": 0.244, "mean_absolute_difference_as_percent_of_the_mean_size": 11.8, "mean_absolute_difference_in_changes_between_members_as_percent_of_their_mean_size": 26.3}}}, {"quantity": "the change of the work function, in eV", "methods_and_checks": [{"for": ["0.9 per nm², or 1/9 for each (1×1) cell of the unreconstructed face", "3.6 per nm², or 4/9 for each (1×1) cell of the unreconstructed face", "8.2 per nm², or 1 for each (1×1) cell of the unreconstructed face"], "about": "r²SCAN+rVV10, on the lowest structures that a search on learned potentials and DFT's relaxations found. A mean or a change counts from the starting surface. RPBE and rev-vdW-DF2 are single points on the r²SCAN+rVV10 structures and lattice, and of those only rev-vdW-DF2 has dispersion. The cell keeps the untreated lattice, so a modified layer can be strained. Energies have no zero-point, thermal or spin–orbit terms, and none is a barrier. These values haven't been checked against measurements."}, {"for": ["12.8 per nm², or 14/9 for each (1×1) cell of the unreconstructed face", "16.4 per nm², or 2 for each (1×1) cell of the unreconstructed face"], "about": "r²SCAN+rVV10, on the lowest structures that a search on learned potentials and DFT's relaxations found. A mean or a change counts from the starting surface. RPBE and rev-vdW-DF2 are single points on the r²SCAN+rVV10 structures and lattice, and of those only rev-vdW-DF2 has dispersion. The cell keeps the untreated lattice, so a modified layer can be strained. Energies have no zero-point, thermal or spin–orbit terms, and none is a barrier. These values haven't been checked against measurements. A rebuilt layer's shift of levels depends on the structure that its search ended in, which all the methods share. In 76 such layers a second search moved it by a mean 22% (0.24 eV) in r²SCAN+rVV10, and by up to 2 eV, with a change of sign. It moved 78 plain overlayers' shifts by a mean 4%, and seven of those by 0.05 to 0.5 eV."}], "members": [{"member": "0.9 per nm², or 1/9 for each (1×1) cell of the unreconstructed face", "r²SCAN+rVV10": -0.11, "RPBE": -0.1, "rev-vdW-DF2": -0.09}, {"member": "3.6 per nm², or 4/9 for each (1×1) cell of the unreconstructed face", "r²SCAN+rVV10": 0.24, "RPBE": 0.28, "rev-vdW-DF2": 0.28}, {"member": "8.2 per nm², or 1 for each (1×1) cell of the unreconstructed face", "r²SCAN+rVV10": 0.59, "RPBE": 0.6, "rev-vdW-DF2": 0.58}, {"member": "12.8 per nm², or 14/9 for each (1×1) cell of the unreconstructed face", "r²SCAN+rVV10": 0.01, "RPBE": 0.1, "rev-vdW-DF2": 0.11}, {"member": "16.4 per nm², or 2 for each (1×1) cell of the unreconstructed face", "note": "Its own record lists a doubt.", "r²SCAN+rVV10": 0.5, "RPBE": 0.56, "rev-vdW-DF2": 0.57}], "agreement": {"margin": 0.03, "all methods": {"on_each_member's_sign": {"agree": 4, "disagree": 0, "too_close_to_tell": 1}, "on_each_pair's_order": {"agree": 9, "disagree": 0, "too_close_to_tell": 1}}, "RPBE against r²SCAN+rVV10": {"on_each_member's_sign": {"agree": 4, "disagree": 0, "too_close_to_tell": 1}, "on_each_pair's_order": {"agree": 10, "disagree": 0}, "mean_difference": 0.042, "mean_absolute_difference_as_percent_of_the_mean_size": 14.5, "mean_absolute_difference_in_changes_between_members_as_percent_of_their_mean_size": 11.1}, "rev-vdW-DF2 against r²SCAN+rVV10": {"on_each_member's_sign": {"agree": 4, "disagree": 0, "too_close_to_tell": 1}, "on_each_pair's_order": {"agree": 9, "disagree": 0, "too_close_to_tell": 1}, "mean_difference": 0.044, "mean_absolute_difference_as_percent_of_the_mean_size": 16.6, "mean_absolute_difference_in_changes_between_members_as_percent_of_their_mean_size": 14.3}}}, {"quantity": "the energy to take off Co(g), in eV", "methods_and_checks": ["r²SCAN+rVV10. Each value is one local removal from the lowest structure that a search found, with ligands from within 5 Å. What stays behind was only relaxed, so a value is an upper bound, and can jump by several eV between members with the atom that was within reach and how well its hole heals. All the methods share those structures, so their agreement doesn't make such a jump a trend in etching. None has been checked against a measurement. RPBE and rev-vdW-DF2 are single points on the r²SCAN+rVV10 structures and lattice, and of those only rev-vdW-DF2 has dispersion. The cell keeps the untreated lattice, so a modified layer can be strained. Energies have no zero-point, thermal or spin–orbit terms, and none is a barrier."], "members": [{"member": "0.9 per nm², or 1/9 for each (1×1) cell of the unreconstructed face", "note": "Bonds cut: 7 Co–Si and 1 Co–Cl.", "r²SCAN+rVV10": 6.0, "RPBE": 5.44, "rev-vdW-DF2": 6.36}, {"member": "12.8 per nm², or 14/9 for each (1×1) cell of the unreconstructed face", "note": "Bonds cut: 6 Co–Si and 1 Co–Cl.", "r²SCAN+rVV10": 6.11, "RPBE": 5.58, "rev-vdW-DF2": 6.46}, {"member": "16.4 per nm², or 2 for each (1×1) cell of the unreconstructed face", "note": "Bonds cut: 4 Co–Si and 2 Co–Cl. Its own record lists a doubt.", "r²SCAN+rVV10": 5.56, "RPBE": 5.11, "rev-vdW-DF2": 6.0}], "agreement": {"margin": 0.03, "all methods": {"on_each_member's_sign": {"agree": 3, "disagree": 0}, "on_each_pair's_order": {"agree": 3, "disagree": 0}}, "RPBE against r²SCAN+rVV10": {"on_each_member's_sign": {"agree": 3, "disagree": 0}, "on_each_pair's_order": {"agree": 3, "disagree": 0}, "mean_difference": -0.513, "mean_absolute_difference_as_percent_of_the_mean_size": 8.7, "mean_absolute_difference_in_changes_between_members_as_percent_of_their_mean_size": 20.0}, "rev-vdW-DF2 against r²SCAN+rVV10": {"on_each_member's_sign": {"agree": 3, "disagree": 0}, "on_each_pair's_order": {"agree": 3, "disagree": 0}, "mean_difference": 0.383, "mean_absolute_difference_as_percent_of_the_mean_size": 6.5, "mean_absolute_difference_in_changes_between_members_as_percent_of_their_mean_size": 16.4}}}, {"quantity": "the energy to take off SiCl₄(g), in eV", "methods_and_checks": ["r²SCAN+rVV10. Each value is one local removal from the lowest structure that a search found, with ligands from within 5 Å. What stays behind was only relaxed, so a value is an upper bound, and can jump by several eV between members with the atom that was within reach and how well its hole heals. All the methods share those structures, so their agreement doesn't make such a jump a trend in etching. None has been checked against a measurement. RPBE and rev-vdW-DF2 are single points on the r²SCAN+rVV10 structures and lattice, and of those only rev-vdW-DF2 has dispersion. The cell keeps the untreated lattice, so a modified layer can be strained. Energies have no zero-point, thermal or spin–orbit terms, and none is a barrier."], "members": [{"member": "3.6 per nm², or 4/9 for each (1×1) cell of the unreconstructed face", "note": "Bonds cut: 2 Si–Si, 3 Co–Si and 3 Si–Cl. It had 1 of its 4 ligands, and took 3 from other atoms.", "r²SCAN+rVV10": 3.44, "RPBE": 0.97, "rev-vdW-DF2": 2.66}, {"member": "8.2 per nm², or 1 for each (1×1) cell of the unreconstructed face", "note": "Bonds cut: 3 Si–Si, 3 Co–Si and 3 Si–Cl. It had 1 of its 4 ligands, and took 3 from other atoms.", "r²SCAN+rVV10": 4.12, "RPBE": 1.96, "rev-vdW-DF2": 3.73}, {"member": "12.8 per nm², or 14/9 for each (1×1) cell of the unreconstructed face", "note": "Bonds cut: 1 Si–Si and 1 Si–Cl. It had 3 of its 4 ligands, and took 1 from other atoms.", "r²SCAN+rVV10": 0.8, "RPBE": -0.67, "rev-vdW-DF2": 0.69}, {"member": "16.4 per nm², or 2 for each (1×1) cell of the unreconstructed face", "note": "Bonds cut: 1 Si–Si, 1 Co–Cl and 1 Si–Cl. It had 3 of its 4 ligands, and took 1 from other atoms. Its own record lists a doubt.", "r²SCAN+rVV10": -1.62, "RPBE": -3.33, "rev-vdW-DF2": -1.27}], "agreement": {"margin": 0.03, "all methods": {"on_each_member's_sign": {"agree": 3, "disagree": 1}, "on_each_pair's_order": {"agree": 6, "disagree": 0}}, "RPBE against r²SCAN+rVV10": {"on_each_member's_sign": {"agree": 3, "disagree": 1}, "on_each_pair's_order": {"agree": 6, "disagree": 0}, "mean_difference": -1.95, "mean_absolute_difference_as_percent_of_the_mean_size": 78.3, "mean_absolute_difference_in_changes_between_members_as_percent_of_their_mean_size": 17.4}, "rev-vdW-DF2 against r²SCAN+rVV10": {"on_each_member's_sign": {"agree": 4, "disagree": 0}, "on_each_pair's_order": {"agree": 6, "disagree": 0}, "mean_difference": -0.232, "mean_absolute_difference_as_percent_of_the_mean_size": 16.3, "mean_absolute_difference_in_changes_between_members_as_percent_of_their_mean_size": 18.5}}}, {"quantity": "the energy to take off CoCl₃(g), in eV", "methods_and_checks": ["r²SCAN+rVV10. Each value is one local removal from the lowest structure that a search found, with ligands from within 5 Å. What stays behind was only relaxed, so a value is an upper bound, and can jump by several eV between members with the atom that was within reach and how well its hole heals. All the methods share those structures, so their agreement doesn't make such a jump a trend in etching. None has been checked against a measurement. RPBE and rev-vdW-DF2 are single points on the r²SCAN+rVV10 structures and lattice, and of those only rev-vdW-DF2 has dispersion. The cell keeps the untreated lattice, so a modified layer can be strained. Energies have no zero-point, thermal or spin–orbit terms, and none is a barrier."], "members": [{"member": "8.2 per nm², or 1 for each (1×1) cell of the unreconstructed face", "note": "Bonds cut: 3 Si–Cl and 7 Co–Si. It had none of its 3 ligands, and took 3 from other atoms.", "r²SCAN+rVV10": 7.15, "RPBE": 5.31, "rev-vdW-DF2": 7.06}, {"member": "12.8 per nm², or 14/9 for each (1×1) cell of the unreconstructed face", "note": "Bonds cut: 6 Co–Si, 2 Co–Cl and 2 Si–Cl. It had 1 of its 3 ligands, and took 2 from other atoms. With the rest in its lowest known form it would be 4.71 eV in r²SCAN+rVV10.", "r²SCAN+rVV10": 5.18, "RPBE": 3.12, "rev-vdW-DF2": 5.33}, {"member": "16.4 per nm², or 2 for each (1×1) cell of the unreconstructed face", "note": "Bonds cut: 3 Si–Cl, 2 Co–Cl and 6 Co–Si. It had 1 of its 3 ligands, but by the net change it left 1 of those behind, and took 3 from other atoms. Its own record lists a doubt.", "r²SCAN+rVV10": 2.42, "RPBE": 0.95, "rev-vdW-DF2": 3.06}], "agreement": {"margin": 0.03, "all methods": {"on_each_member's_sign": {"agree": 3, "disagree": 0}, "on_each_pair's_order": {"agree": 3, "disagree": 0}}, "RPBE against r²SCAN+rVV10": {"on_each_member's_sign": {"agree": 3, "disagree": 0}, "on_each_pair's_order": {"agree": 3, "disagree": 0}, "mean_difference": -1.79, "mean_absolute_difference_as_percent_of_the_mean_size": 36.4, "mean_absolute_difference_in_changes_between_members_as_percent_of_their_mean_size": 12.5}, "rev-vdW-DF2 against r²SCAN+rVV10": {"on_each_member's_sign": {"agree": 3, "disagree": 0}, "on_each_pair's_order": {"agree": 3, "disagree": 0}, "mean_difference": 0.233, "mean_absolute_difference_as_percent_of_the_mean_size": 6.0, "mean_absolute_difference_in_changes_between_members_as_percent_of_their_mean_size": 15.4}}}]}